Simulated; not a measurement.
{"material": "I4/mcm Co₂B(101) on Cmcm BaZnOS(010)", "family": "metals on semiconductors and insulators", "design": {"substrate": "BaZnOS", "film": "Co2B", "fit": 1}, "method": "One abrupt interface between two stoichiometric slabs in vacuum, at 0 K, with the film strained to the substrate. Indices are on the axes of each space group's standard setting. Each crystal was relaxed beforehand in r²SCAN+rVV10 in VASP. The learned potential PET-MAD ranked its faces and endings, and with D3 chose the arrangement, and but for magnetic metals and some other magnets set the film's thinning and inner displacements and each slab's far face, which DFT holds as they are. r²SCAN+rVV10 in our DFT code (PAW, 480 eV, dipole correction) relaxed up to 6 Å on each side of the interface, and the same atoms of each slab alone, for up to three pairs of endings. The values are those of the pair with the highest work of separation less the cost of its two cuts, which is the potential's less what the bare slabs gain in DFT. Band edges are those of the unstrained bulk crystals in HSE06, plus any spin–orbit shift from r²SCAN in VASP, lined up by the atoms' potentials in each slab's middle, and followed to the interface along any field there.", "check_against_measurements": {"summary": "The barriers were compared with published measurements on 249 pairs, whatever face was measured and with a pair's two barriers related by its measured gap, and were 0.45 eV off for electrons and 0.53 for holes (root mean square), with the largest misses on wide gaps. Their differences between two substrates under one metal beat predicting none, though for electrons only narrowly without the gaps of over 5 eV, but those between two metals on one substrate didn't: they were 0.44 eV off against 0.38, though 70% of those measured at 0.2 eV or more had the right sign. The works were compared with those of 62 pairs, mostly from liquid drops on ceramics or glass and then raised by 28% (the median by which the solid metals' calculated surface energies exceed their liquids' measured surface tensions), and were 0.76 J/m² too high on average, most of all on nitrides, SiC and diamond, and their differences were worse than predicting none (1.04 against 0.54 J/m²). The dipole is unchecked. Where two metals' barriers were calculated to differ by 0.65 eV or more, the measured difference was typically a third of that, so a ranking of metals is the calculation's, and may not hold in real contacts. The 25 electron barriers that were calculated at 0.6 eV or less, with 1.5 eV or more for holes, were 0.5 eV too low on average. About a fifth of the library was added after this comparison: most of its magnets, ordered alloys and semimetals, every crystal of over 24 atoms, and those with Pr, Nd or a noble gas. Eleven electron barriers with those metals, seven of them Cr's, were then 0.77 eV off, or 0.43 without Cr on BN, which was 2.2 eV too low. Three more were stopped unfinished.", "properties": {"electron barrier": {"bar": "missed, with an error in a change of substrate of 0.63 eV, against a bar of 0.40 and 1.31 for predicting no change", "least_change_taken_as_resolved": "0.65 eV"}, "hole barrier": {"bar": "missed, with an error in a change of substrate of 0.80 eV, against a bar of 0.40 and 1.71 for predicting no change", "least_change_taken_as_resolved": "0.8 eV"}}, "failed": {"a barrier's change between two metals on one substrate": "an error of 0.44 eV, against a bar of 0.40 and 0.38 for predicting no change", "work of separation": "an error in a change of 1.04 J/m², against a bar of 0.45 and 0.54 for predicting no change"}}, "known_limit": "Against measurements of liquid metals on crystals with a gap, this method's works of separation did worse than predicting no change. They are those of ideal, clean faces, and can be many times the measured ones, above all on diamond, SiC and nitrides. Our DFT code often warns that a k-mesh, which is shifted off Γ, lacks the crystal's symmetry. For 107 bulk crystals with that warning, the HSE06 gaps were within 0.1 eV of VASP's. Its effect on the slabs is untested.", "warnings": ["Nothing tests how far the two crystals would react in time, or whether this interface could be grown. Other faces, endings or oxygen contents can give very different values."], "substrate": {"formula": "BaZnOS", "space_group": "Cmcm", "lattice_lengths_A": [3.932, 12.838, 6.094], "face": "(010)", "cells_in_the_ending": 1, "outer_planes_before_relaxing": "S, BaZn at 1.2 Å, O₂ at 2.5 Å", "on_the_relaxed_bare_face": "each element's outermost atom lies at a depth of 0.0 Å for S, 1.2 Å for Zn, 1.2 Å for Ba and 2.4 Å for O", "hse06_gap_eV": 3.38, "r2scan_rvv10_gap_without_spin_orbit_coupling_eV": 2.62, "spin_orbit_coupling_included": true, "bare_ionisation_energy_eV": 6.29, "bare_electron_affinity_eV": 2.91}, "film": {"formula": "Co2B", "space_group": "I4/mcm", "lattice_lengths_A": [4.914, 4.914, 4.244], "face": "(101)", "cells_in_the_ending": 1, "outer_planes_before_relaxing": "CoB, Co at 0.5 Å, CoB at 1.7 Å, Co at 2.1 Å", "on_the_relaxed_bare_face": "each element's outermost atom lies at a depth of 0.0 Å for Co and 0.3 Å for B", "note": "The lattice lengths are the unstrained crystal's, and the bare levels the strained film's.", "bare_work_function_eV": 4.55}, "fit": "3 cells of Co₂B(101) on 2 of BaZnOS(010), with [1-1-1] along [100], in 47.9 Å² and 111 atoms; the film is strained by +4.9% and −4.5% in the plane and −0.2% along its normal", "values": {"electron_barrier_eV": 1.08, "hole_barrier_eV": 2.3, "work_of_separation_J_per_m2": 1.34, "shortest_distance_across_A": 2.23, "interface_dipole_eV": 0.56}, "standard_errors": {}, "definitions": {"electron_barrier_eV": "The substrate's conduction edge less the Fermi level.", "hole_barrier_eV": "The Fermi level less the substrate's valence edge.", "work_of_separation_J_per_m2": "The energy to part the interface into two relaxed slabs, with the film still strained.", "shortest_distance_across_A": "The shortest distance between an atom of the substrate and one of the film.", "interface_dipole_eV": "How far joining raises the film's levels against the substrate's, from where a common vacuum level puts them."}, "search": ["the learned potential PET-MAD, with D3's dispersion, relaxed 32 placings, and has a work of separation of 1.29 J/m² for this one", "BaZnOS ends, before relaxing and in one cell of its face, in S, BaZn at 1.2 Å, O₂ at 2.5 Å", "Co₂B ends, before relaxing and in one cell of its face, in CoB, Co at 0.5 Å, CoB at 1.7 Å, Co at 2.1 Å", "the potential has no spin, and was given Ni in place of Co", "in the search, ferromagnetic Co₂B kept its bulk's structure throughout"], "other_endings": [], "bonding": "shortest distance across 2.23 Å (Co–S, the film's atom first); contacts within 1.17 times their covalent radii and 0.7 Å of both atoms' shortest: Co–S 8.3 per nm² at 2.23–2.51 Å, B–Ba 2.1 per nm² at 3.19 Å, Co–Ba 8.3 per nm² at 3.44–3.88 Å", "structure": {"cell_A": [[3.932, 0.0, 0.0], [0.0, 12.189, 0.0], [0.0, 0.0, 43.2]], "symbols": "S Ba Zn O O Zn Ba S S Ba Zn O O Zn Ba S S Ba Zn O O Zn Ba S S Ba Zn O O Zn Ba S S Ba Zn O O Zn Ba S S Ba Zn O O Zn Ba S Co B Co Co B Co Co B Co Co B Co Co B Co Co B Co Co B Co Co B Co Co B Co Co B Co Co B Co Co B Co Co B Co Co B Co Co B Co Co B Co Co B Co Co B Co Co B Co Co B Co Co B Co", "substrate_atoms": 48, "positions_from_the_learned_potential_A": [[1.96, 1.52, 6.8], [1.97, 4.57, 7.96], [3.93, 1.52, 7.96], [3.93, 3.07, 9.26], [3.93, 12.15, 9.25], [3.93, 4.57, 10.54], [1.97, 1.53, 10.6], [1.97, 4.57, 11.74], [0.0, 1.52, 13.19], [0.0, 4.57, 14.3], [1.97, 1.52, 14.41], [1.97, 3.05, 15.68], [1.97, 0.0, 15.68], [1.97, 4.57, 16.94], [3.93, 1.52, 17.05], [0.0, 4.57, 18.16], [1.96, 1.54, 19.64], [1.93, 4.55, 20.71], [3.92, 1.54, 20.88], [3.89, 3.03, 22.19], [0.03, 0.03, 22.12], [3.85, 4.59, 23.36], [1.95, 1.49, 23.6], [1.87, 4.69, 24.59], [1.96, 7.62, 6.8], [1.97, 10.66, 7.96], [3.93, 7.62, 7.96], [3.93, 9.17, 9.26], [3.93, 6.06, 9.25], [3.93, 10.66, 10.54], [1.97, 7.62, 10.6], [1.97, 10.67, 11.74], [0.0, 7.62, 13.19], [0.0, 10.67, 14.3], [1.97, 7.62, 14.41], [1.97, 9.14, 15.68], [1.97, 6.09, 15.68], [1.97, 10.67, 16.94], [3.93, 7.62, 17.05], [0.0, 10.67, 18.16], [1.97, 7.6, 19.58], [2.0, 10.68, 20.68], [0.0, 7.6, 20.79], [0.06, 9.14, 22.02], [3.88, 6.08, 22.07], [0.06, 10.65, 23.28], [1.97, 7.61, 23.41], [2.05, 10.54, 24.42], [2.38, 8.66, 36.4], [2.18, 10.83, 36.14], [0.24, 10.31, 35.88], [2.99, 0.03, 34.8], [1.06, 11.7, 34.54], [2.17, 9.81, 34.28], [0.14, 10.39, 33.2], [1.25, 8.5, 32.94], [1.94, 12.05, 32.68], [2.07, 9.89, 31.6], [0.13, 9.37, 31.34], [3.87, 11.54, 31.07], [1.83, 12.13, 29.99], [2.94, 10.24, 29.73], [1.01, 9.72, 29.47], [3.76, 11.63, 28.39], [1.82, 11.11, 28.13], [2.94, 9.22, 27.87], [0.9, 9.8, 26.79], [0.7, 11.98, 26.53], [2.7, 11.45, 26.27], [3.69, 4.59, 36.4], [3.49, 6.77, 36.14], [1.56, 6.25, 35.88], [0.37, 8.16, 34.8], [2.37, 7.64, 34.54], [3.48, 5.75, 34.28], [1.45, 6.33, 33.2], [2.56, 4.44, 32.94], [3.25, 7.98, 32.68], [3.38, 5.83, 31.6], [1.44, 5.31, 31.34], [1.24, 7.48, 31.07], [3.14, 8.07, 29.99], [0.32, 6.18, 29.73], [2.32, 5.66, 29.47], [1.14, 7.57, 28.39], [3.13, 7.04, 28.13], [0.32, 5.15, 27.87], [2.21, 5.74, 26.79], [2.01, 7.91, 26.53], [0.08, 7.39, 26.27], [1.07, 0.53, 36.4], [0.87, 2.7, 36.14], [2.87, 2.18, 35.88], [1.68, 4.09, 34.8], [3.68, 3.57, 34.54], [0.86, 1.68, 34.28], [2.76, 2.27, 33.2], [3.87, 0.38, 32.94], [0.63, 3.92, 32.68], [0.75, 1.77, 31.6], [2.75, 1.25, 31.34], [2.56, 3.42, 31.07], [0.52, 4.0, 29.99], [1.63, 2.11, 29.73], [3.63, 1.59, 29.47], [2.45, 3.5, 28.39], [0.51, 2.98, 28.13], [1.63, 1.09, 27.87], [3.52, 1.68, 26.79], [3.32, 3.85, 26.53], [1.39, 3.33, 26.27]], "relaxed_positions_A": [[1.96, 1.52, 6.8], [1.97, 4.57, 7.96], [3.93, 1.52, 7.96], [3.93, 3.07, 9.26], [3.93, 12.15, 9.25], [3.93, 4.57, 10.54], [1.97, 1.53, 10.6], [1.97, 4.57, 11.74], [0.0, 1.52, 13.19], [0.0, 4.57, 14.3], [1.97, 1.52, 14.41], [1.97, 3.05, 15.68], [1.97, 0.0, 15.68], [1.97, 4.57, 16.94], [3.93, 1.52, 17.05], [0.0, 4.57, 18.16], [1.94, 1.53, 19.63], [1.92, 4.56, 20.72], [3.9, 1.53, 20.87], [3.88, 3.03, 22.16], [-0.04, 0.01, 22.11], [3.82, 4.58, 23.36], [1.91, 1.48, 23.56], [1.84, 4.67, 24.56], [1.96, 7.62, 6.8], [1.97, 10.66, 7.96], [3.93, 7.62, 7.96], [3.93, 9.17, 9.26], [3.93, 6.06, 9.25], [3.93, 10.66, 10.54], [1.97, 7.62, 10.6], [1.97, 10.67, 11.74], [0.0, 7.62, 13.19], [0.0, 10.67, 14.3], [1.97, 7.62, 14.41], [1.97, 9.14, 15.68], [1.97, 6.09, 15.68], [1.97, 10.67, 16.94], [3.93, 7.62, 17.05], [0.0, 10.67, 18.16], [1.96, 7.6, 19.59], [1.97, 10.67, 20.7], [-0.01, 7.6, 20.8], [0.04, 9.13, 22.04], [3.87, 6.08, 22.07], [0.01, 10.65, 23.31], [1.97, 7.62, 23.42], [1.98, 10.56, 24.45], [2.37, 8.63, 36.42], [2.17, 10.8, 36.16], [0.24, 10.28, 35.9], [2.99, 0.0, 34.82], [1.06, 11.67, 34.56], [2.17, 9.78, 34.29], [0.13, 10.37, 33.21], [1.25, 8.48, 32.95], [1.93, 12.02, 32.69], [2.06, 9.86, 31.61], [0.13, 9.34, 31.35], [3.86, 11.52, 31.09], [1.83, 12.13, 29.97], [2.97, 10.21, 29.76], [1.02, 9.73, 29.43], [3.76, 11.64, 28.44], [1.79, 11.12, 28.03], [2.96, 9.23, 27.84], [0.98, 9.76, 26.62], [0.69, 11.99, 26.65], [2.68, 11.59, 26.3], [3.68, 4.57, 36.42], [3.49, 6.74, 36.16], [1.55, 6.22, 35.9], [0.37, 8.13, 34.82], [2.37, 7.61, 34.56], [3.48, 5.72, 34.29], [1.44, 6.3, 33.21], [2.56, 4.41, 32.95], [3.24, 7.95, 32.69], [3.37, 5.8, 31.61], [1.44, 5.28, 31.35], [1.24, 7.45, 31.09], [3.15, 8.07, 29.97], [0.34, 6.16, 29.77], [2.31, 5.67, 29.46], [1.16, 7.58, 28.45], [3.1, 7.02, 28.06], [0.33, 5.19, 27.88], [2.25, 5.71, 26.66], [2.12, 7.84, 26.6], [0.14, 7.45, 26.33], [1.06, 0.5, 36.42], [0.86, 2.68, 36.16], [2.86, 2.16, 35.9], [1.68, 4.07, 34.82], [3.68, 3.54, 34.56], [0.86, 1.65, 34.29], [2.75, 2.24, 33.21], [3.87, 0.35, 32.95], [0.62, 3.89, 32.69], [0.75, 1.74, 31.61], [2.75, 1.22, 31.35], [2.55, 3.39, 31.09], [0.53, 4.01, 30.0], [1.64, 2.1, 29.75], [3.63, 1.59, 29.46], [2.48, 3.52, 28.47], [0.52, 3.0, 28.13], [1.64, 1.14, 27.84], [3.56, 1.68, 26.69], [3.43, 3.77, 26.71], [1.46, 3.33, 26.33]], "largest_force_eV_per_A": 0.056}, "run_times": ["structure search with the learned potential PET-MAD and D3 (111 atoms): 173 s on 16 vCPUs (AMD EPYC).", "r²SCAN+rVV10 potentials and edges of a bulk crystal in our DFT code (8 atoms): 7 s on 16 vCPUs (Intel Xeon).", "HSE06 band edges of a bulk crystal in our DFT code (8 atoms): 10 s on 16 vCPUs (AMD EPYC).", "r²SCAN+rVV10 relaxation of a slab in our DFT code, 3 runs (48 to 111 atoms): 21 to 2,460 s each on 16 vCPUs (AMD EPYC, Intel Xeon).", "r²SCAN+rVV10 single point of a slab in our DFT code (111 atoms): 464 s on 60 vCPUs (Intel Xeon).", "r²SCAN+rVV10 single point of a slab in our DFT code, 2 runs (48 to 63 atoms): 63 to 112 s each on 16 vCPUs (AMD EPYC)."]}